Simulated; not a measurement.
{"reaction": "Pt(CH2CHCH2)2 + CH3SH → Pt(CH2CHCH2)(CH3S) + CH3CHCH2", "what": "Protolysis in the gas: the CH3S of CH3SH takes the place of CH2CHCH2 on Pt, and that leaves with its H.", "abbreviations": {"CH2CHCH2": "allyl"}, "about": "One reaction of two uncharged molecules in the gas. The first is a precursor for atomic layer or chemical vapour deposition, a fragment of one or the product of its earlier exchanges, and the other a co-reactant, etchant, by-product or radical that it may meet. Such reactions run where doses overlap, and are only analogues of those on a surface. The reaction was listed by rule, so the same pair may react faster in another way, and its molecules may never have been made. Each is taken as a monomer, though some, such as BH3 and many of Al's, dimerise. Formulas show which atoms are joined, and no multiple bonds.", "method": {"program": "PySCF 2.15.1, in Gaussian basis sets with density fitting. Elements beyond Kr have scalar-relativistic core potentials, and lighter ones no relativity.", "search": "The learned potential OrbMol-v2 searched each molecule's shapes, conformers and spins. It sought the path from random guesses with the bonds half made, and by drawing the free molecules together, and followed each saddle down on both sides. Isomers of one complex are taken to interconvert freely.", "structures": "The lowest few forms of each molecule and the lowest path's saddles were relaxed in ωB97X-D3(BJ), in def2-TZVP with def2-SVP on C and H. So were that path's intermediates, and the reactants' complex and the deepest one where the potential binds them by over 34 kJ/mol, in one whole spin. That functional also gave the harmonic vibrations (by finite differences), the dipoles, the Mayer bond orders and the Hirshfeld charges, whose free atoms are spherical, spin-restricted Hartree–Fock ones.", "energies": "Single points on those structures in def2-TZVPD, with no counterpoise correction. ωB97M-V is the main method, and each molecule has the spin that is lowest in it. Open shells are unrestricted, and so is a singlet saddle, pair's complex or molecule with a partly filled d shell, where ωB97X-D3(BJ) finds that lower. Those states were tested for stability only in that functional, from which the others start. The d⁰ molecules of Cr, Ru and Os were tested too, unless a doubt says otherwise, but are taken as open shells only where all four functionals prefer that by 8 kJ/mol or more, since exact exchange favours it. Other singlet molecules are restricted and untested. r²SCAN has no exact exchange, and usually puts barriers too low. Spin–orbit coupling is left out, but for the levels of free O, OH and halogen atoms, which are from separate first-order PBE0 runs in our DFT code.", "CCSD(T)": "On restricted Hartree–Fock orbitals with a frozen core, in def2-TZVPP, plus MP2's change on going to def2-QZVPP. It isn't extrapolated to a complete basis. Transition metals' outer s and p shells, and the d shells of Ga to Br and In to I, are correlated in these valence bases with no counterpoise correction, which overbinds their saddles and complexes (by up to 26 kJ/mol, or 39%, in a few tests in MP2).", "thermal_terms": "Ideal gases at 1 bar, of rigid rotors with unscaled harmonic vibrations, each in one conformer. The entropy of modes under about 100 cm⁻¹ is damped by Grimme's formula. All the methods share these terms.", "rates": "Transition-state theory from the free reactants over each saddle, with Eckart's tunnelling. That is in series with their meeting, as hard spheres 5 Å across, and with the products' parting, by detailed balance with such a meeting (or for a single product, with its falling apart at kT/h). They're forward rates, in the limit of high pressure, with any complex in a steady state. An error of 10 kJ/mol changes one eightfold at 300 °C. The shared entropies' error can be tenfold too, and isn't in the spread."}, "known_errors": ["Against measurements on small molecules, ωB97M-V missed three of our five marks. Its reaction enthalpies are off by 7 kJ/mol on average (8%) in 27 cases with no transition metal, which passed, and by 20 (24%) in 14 with one, which missed. Its 16 rates of abstraction are off threefold on average, which passed. Its 12 other rates are off twentyfold, and their changes between like cases by 106%, which missed. The worst are its only two of transition metals: Ti(NMe2)4 with NH3 is ten million times too slow, for no known reason, and Fe(CO)4 with H2, which changes spin, 20,000 times too fast. Its 20 activation energies are off by 7 kJ/mol (42%), which missed. In that order CCSD(T), which lacks that Ti case, is off by 6%, 16%, elevenfold, eightfold and 21%. Four more cases have no calculated rate. Nearly all the rates are of silanes and germanes, and none is of Mo, W, Ru, Rh or Ir, nor of an exchange between centres, a silylation, an addition to an oxo or a transfer of O.", "In 47 random cases with a rate, most of them small, a separate search from other random starts gave one over ten times higher in 1 (2%), by 300,000 times, and over ten times lower in 2.", "DFT refines only the potential's lowest saddle for a stage, unless that fails. "], "molecules": {"Pt(CH2CHCH2)2": {"spin": "singlet", "reacting_bonds": ["Pt–C 2.11 Å, order 0.43; summed over that group's 3 donor atoms, 1.77"], "charges_e": ["Pt +0.27"], "dipole_D": 0.32, "symmetry_number": 2}, "CH3SH": {"spin": "singlet", "reacting_bonds": ["H–S 1.34 Å, order 0.98"], "dipole_D": 1.59, "symmetry_number": 1}, "Pt(CH2CHCH2)(CH3S)": {"spin": "singlet", "reacting_bonds": ["Pt–S 2.21 Å, order 1.20"], "charges_e": ["Pt +0.18"], "dipole_D": 3.51, "symmetry_number": 1}, "CH3CHCH2": {"spin": "singlet", "reacting_bonds": ["H–C 1.10 Å, order 0.96"], "dipole_D": 0.39, "symmetry_number": 1}}, "reaction_enthalpy_at_298_K_kJ_mol": {"ωB97M-V": -1.6, "PW6B95-D3(BJ)": -14.4, "PBE0-D3(BJ)": -10.6, "r²SCAN-D4": -18.2, "CCSD(T)": -8.1, "range": "16.6 kJ/mol, 157% of their mean size", "signs": "too near zero to tell"}, "of_which_zero_point_kJ_mol": 4.3, "reaction_entropy_at_298_K_J_mol_K": 36.5, "ωB97M-V_reaction_free_energy_at_1_bar_kJ_mol": {"100 °C": -14.5, "200 °C": -16.8, "300 °C": -19.0, "400 °C": -20.9}, "paths": [{"whole_spin": "singlet", "tries": 200, "path": "The lowest found. A lower one may exist.", "stages": [{"saddle_between": "the reactants' complex and the products' complex, by descents on the potential, whose saddle is like this one", "imaginary_mode_cm-1": "1162i", "enthalpy_over_the_free_reactants_at_298_K_kJ_mol": {"ωB97M-V": 14.5, "PBE0-D3(BJ)": -13.2, "r²SCAN-D4": -19.9, "range": "34.4 kJ/mol, 217% of their mean size", "signs": "differ"}, "of_which_zero_point_kJ_mol": -3.4, "entropy_at_298_K_J_mol_K": -162.7, "parting": ["Pt–C 2.19 Å, order 0.61; summed over that group's 3 donor atoms, 0.75", "H–S 1.60 Å, order 0.53"], "forming": ["Pt–S 2.31 Å, order 0.72", "H–C 1.43 Å, order 0.44"], "charge_on_the_first_reactants_atoms_e": 0.01, "structure_Å": "Pt 0.00 0.00 0.00; C -0.67 1.96 0.70; H -0.26 2.68 -0.03; H -0.23 2.08 1.69; C -2.09 1.83 0.68; H -2.54 1.36 1.57; C -2.93 2.06 -0.41; H -2.60 2.78 -1.17; H -4.01 1.98 -0.26; C 1.03 -1.87 -0.18; H 1.21 -2.31 -1.17; H 0.54 -2.53 0.54; C 1.91 -0.85 0.27; H 2.68 -0.46 -0.41; C 1.58 -0.11 1.44; H 2.17 0.77 1.68; H 1.13 -0.63 2.30; C -2.77 -1.47 -0.74; H -3.60 -1.73 -1.42; H -2.24 -2.39 -0.46; H -3.17 -0.99 0.17; S -1.63 -0.35 -1.59; H -2.50 0.92 -1.14"}], "lowest_complexes_found": [{"what": "the products' complex", "enthalpy_over_the_free_reactants_at_298_K_kJ_mol": {"ωB97M-V": -91.8, "PW6B95-D3(BJ)": -90.1, "PBE0-D3(BJ)": -100.2, "r²SCAN-D4": -103.9, "range": "13.8 kJ/mol, 14% of their mean size", "signs": "agree"}, "entropy_at_298_K_J_mol_K": -154.2, "parting": ["Pt–C 2.18 Å, order 0.56; summed over that group's 3 donor atoms, 1.09", "H–S 3.08 Å, order 0.00"], "forming": ["Pt–S 2.30 Å, order 0.92", "H–C 1.10 Å, order 0.95"], "charge_on_the_first_reactants_atoms_e": 0.23}]}], "rates": {"°C": [100, 200, 300, 400], "log10_rate_constant_cm3_per_molecule_and_s": {"ωB97M-V": [-16.6, -16.2, -15.9, -15.6], "PBE0-D3(BJ)": [-13.1, -13.4, -13.5, -13.6], "r²SCAN-D4": [-12.2, -12.7, -12.9, -13.1], "range": [4.4, 3.5, 3.0, 2.5]}, "ωB97M-V_log10_chance_per_collision": [-7.2, -6.8, -6.5, -6.3], "ωB97M-V_limited_at_300_°C_by": "a saddle", "ωB97M-V_tunnelling_factor_at_the_highest_saddle": [2.4, 1.8, 1.5, 1.4]}, "doubts": ["Some of these results are doubtful; see the notes after them."], "notes_on_the_results": {"doubts": ["The singlet saddle didn't converge in PW6B95-D3(BJ)."]}, "run_times": ["search over shapes, conformers and spins, with the learned potential OrbMol-v2, 4 runs (6 to 17 atoms): 18 to 99 s each on 4 vCPUs (AMD EPYC, Intel Xeon).", "ωB97X-D3(BJ) relaxations and vibrations, and single points in four functionals, in PySCF, 2 runs (14 to 17 atoms): 654 to 759 s each on 8 vCPUs (AMD EPYC, Intel Xeon).", "ωB97X-D3(BJ) relaxations and vibrations, and single points in four functionals, in PySCF, 2 runs (6 to 9 atoms): 39 to 117 s each on 4 vCPUs (AMD EPYC).", "search for a reaction's path, with the learned potential OrbMol-v2, 2 runs (23 atoms): 668 to 1,232 s each on 16 vCPUs (AMD EPYC, Intel Xeon).", "ωB97X-D3(BJ) saddle search and vibrations, and single points in four functionals, in PySCF (23 atoms): 4,933 s on 8 vCPUs (AMD EPYC).", "ωB97X-D3(BJ) relaxation of a complex, its vibrations, and single points in four functionals, in PySCF (23 atoms): 1,676 s on 8 vCPUs (AMD EPYC).", "CCSD(T) in a triple-zeta basis, and MP2 in that and a quadruple-zeta one, in PySCF (17 atoms): 2,247 s on 32 vCPUs (Intel Xeon).", "CCSD(T) in a triple-zeta basis, and MP2 in that and a quadruple-zeta one, in PySCF, 2 runs (6 to 9 atoms): 28 to 78 s each on 4 vCPUs (AMD EPYC, Intel Xeon).", "CCSD(T) in a triple-zeta basis, and MP2 in that and a quadruple-zeta one, in PySCF (14 atoms): 1,871 s on 16 vCPUs (Intel Xeon)."]}